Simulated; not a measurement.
{"formula": "CsS2", "space_group": "I-42d", "property": "effective masses", "method": {"name": "r²SCAN+rVV10 without spin–orbit coupling or phonons, as the bare bands' conductivity masses, averaged over each edge's carriers at 300 K", "program": "The DFT code and BoltzTraP2 26.3.1", "known_error": "We have no test on bands as narrow as its holes', whose masses depend strongly on the functional, and whose real carriers often hop as small polarons, while in our tests the electrons' masses of 12 semiconductors were 8% off HSE06's."}, "notes": ["A carrier's mass is the harmonic mean over directions.", "The distance to the next band is the least at one k-point, among the states within 0.1 eV of the edge.", "Spin–orbit coupling splits a degenerate valence top, and can make the holes' density-of-states mass lighter.", "The remaining notes are on the crystal's structure and ground state.", "The gap in r²SCAN+rVV10 is typically 20 to 30% too narrow, by our tests."], "structure": {"cell": {"a": 11.379, "c": 13.015}, "sites": [["Cs", "8c", 0, 0, 0.168], ["Cs", "8d", 0.2991, 0.25, 0.125], ["S", "16e", 0.0729, 0.2359, 0.3133], ["S", "16e", 0.1043, 0.6604, 0.641]], "relaxed_in": "r²SCAN+rVV10", "starting_structure": "a guess, made by putting other elements into another crystal's structure, and relaxing or resizing it with learned potentials"}, "values": {"electron_mass_mₑ": 2.0, "electron_masses_by_direction_mₑ": {"in the ab plane": 2.0, "along c": 2.2}, "electron_density_of_states_mass_mₑ": 1.9, "effective_density_of_conduction_states_at_300_K_per_cm3": 6.5e+19, "conduction_bottom_at": "Γ", "distance_to_the_next_conduction_band_eV": 0.4, "hole_mass_mₑ": 4.5, "hole_masses_by_direction_mₑ": {"in the ab plane": 8.3, "along c": 2.4}, "hole_density_of_states_mass_mₑ": 7.4, "effective_density_of_valence_states_at_300_K_per_cm3": 5.1e+20, "valence_top_at": "Γ", "distance_to_the_next_valence_band_eV": 0.0}, "ground_state": {"method": "r²SCAN+rVV10", "program": "dft", "energy_above_hull_meV_per_atom": 37, "magnetic_order": "none"}, "notes_on_the_results": {"notes": ["Two bands meet at the valence top, to within 5 meV."]}, "run_times": {"this_property": ["r²SCAN+rVV10 single point with band energies, 6 runs (24 atoms, 16 k-points): from 8 s (bands at 5 k-points) to 3.6 min (bands at 320 k-points) on 16 vCPUs, summing to 7.5 min.", "BoltzTraP2, band interpolation and Boltzmann transport (24 atoms, 10 bands, 241 irreducible k-points): 5 s on 4 vCPUs (AMD EPYC).", "Together these used 2.0 vCPU-hours."]}}